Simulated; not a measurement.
{"formula": "CaAgGa2", "space_group": "Pnma", "property": "orbital make-up of the electronic states", "method": {"name": "r²SCAN, with Löwdin's projections of the states", "program": "our DFT code", "known_error": "In our tests on 61 crystals, our DFT code and VASP agreed within 0.05 eV on a centre and 1 point on a share nine times in ten, but another choice of orbitals often changes a share by 10 to 60% of itself, and typically moves a centre by 0.1 eV, or by 0.3 for an early metal's d and 0.7 for a metal's p."}, "notes": ["Our DFT code projects the states on free atoms' orbitals, made orthogonal by Löwdin's method, and our own script averages over energy, so counts and shares are approximate.", "A shell's centre is the mean energy of the middle 80% of its filled states, over all its element's atoms, and its marks are the means around their 10% and 90% points. Its count includes its share of the bonds, so a formally empty shell has one too.", "Energies are from the Fermi level, and states are counted down to −12 eV, or −17 for Ga 4s and Ga 4p. A shell may have gaps between its marks, so its centre is a mean and needn't be a level. Weight in a distant band can pull a mark far out, and the centre too.", "Densities of states are of both spins, and are converged to about 5%, except beside narrow peaks and in dips. Those at the Fermi level are averaged over about 0.1 eV, so beside a steep edge they take in its tail.", "The rest of the states lies in shells that aren't named, such as most elements' outer s, or in no orbital, as between the atoms. Most metals' empty p shells aren't projected on, so their neighbours' counts and shares take in part of that weight.", "The empty d shell of Ca is projected on for the shares, and not for the counts.", "The d shell of Ca is wide enough to take in part of the neighbours' states, so its weight at the Fermi level can be too high."], "caution": "The crystal's structure or ground state is in some doubt; see the notes after the results.", "structure": {"cell": {"a": 7.019, "b": 4.321, "c": 10.433}, "sites": [["Ca", "4c", 0.2257, 0.25, 0.1741], ["Ag", "4c", 0.4577, 0.25, 0.9004], ["Ga", "4c", 0.0749, 0.25, 0.8545], ["Ga", "4c", 0.2911, 0.25, 0.4654]], "relaxed_in": "r²SCAN", "starting_structure": "a guess, made by putting other elements into another crystal's structure, and relaxing or resizing it with learned potentials"}, "values": {"filled_shells": {"Ag 4d": {"electrons_per_atom": 9.8, "centre_eV": -5.02, "lower_mark_eV": -5.8, "upper_mark_eV": -4.1}, "Ga 4s": {"electrons_per_atom": 1.2, "centre_eV": -6.3, "lower_mark_eV": -9.2, "upper_mark_eV": -2.0}, "Ga 4p": {"electrons_per_atom": 2.6, "centre_eV": -2.68, "lower_mark_eV": -6.9, "upper_mark_eV": -0.4}}, "states_at_the_fermi_level_per_eV_per_atom": 0.34, "mean_states_per_eV_per_atom_in_ranges_from_the_fermi_level": {"−1.5 to 0 eV": 0.45, "−0.3 to 0 eV": 0.4, "0 to 0.3 eV": 0.28, "0 to 1.5 eV": 0.2}, "shares_at_the_fermi_level_percent": {"Ga 4p": 59, "Ca 3d": 23, "Ag 4d": 4, "Ga 4s": 4, "the rest": 9}, "states_at_the_fermi_level_per_eV_per_atom_of_its_element": {"Ca 3d": 0.31, "Ag 4d": 0.056, "Ga 4s": 0.027, "Ga 4p": 0.4}}, "ground_state": {"method": "r²SCAN", "program": "our DFT code", "energy_above_hull_meV_per_atom": 2, "magnetic_order": "none"}, "notes_on_the_results": {"notes": ["Within 1.5 eV of the Fermi level the density of states, per eV and atom and averaged over about 0.1 eV, is highest (0.52) at −1.25 eV. It stays above half of that from −1.93 to +0.23 eV, which reaches beyond those 1.5 eV. Within 1.5 eV of the Fermi level it is lowest (0.11) at +1.20 eV.", "The remaining notes are on the crystal's structure and ground state.", "Learned potentials relaxed some other structures of this formula and put them higher, and DFT didn't calculate them, so one may still be lower."]}, "run_times": {"this_property": ["Our DFT code, r²SCAN single point with density of states, 2 runs (16 atoms, 160 k-points, 1,050-point k-mesh for the density of states): 47 to 48 s each on 16 vCPUs (AMD EPYC).", "Of these, the runs added for the analysis of the shells (methods run: r²SCAN) used 13 vCPU-minutes.", "Of these, the runs added for the analysis of the Fermi level (methods run: r²SCAN) used 13 vCPU-minutes.", "A calculation may also rest on runs that weren't added for it."]}}